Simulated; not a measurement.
{"material": "I-42d CuAlTe₂(110) on F-43m CdS(110)", "family": "junctions of semiconductors and insulators", "design": {"substrate": "CdS F-43m", "film": "CuAlTe2", "fit": 1}, "method": "One abrupt interface between two stoichiometric slabs in vacuum, at 0 K, with the film strained to the substrate. Indices are on the axes of each space group's standard setting. Each crystal was relaxed beforehand in r²SCAN+rVV10 in VASP. The learned potential PET-MAD ranked its faces and endings, and with D3 chose the arrangement, and but for magnetic metals and some other magnets set the film's thinning and inner displacements and each slab's far face, which DFT holds as they are. r²SCAN+rVV10 in our DFT code (PAW, 480 eV, dipole correction) relaxed up to 6 Å on each side of the interface, and the same atoms of each slab alone, for up to three pairs of endings. The values are those of the pair with the highest work of separation less the cost of its two cuts, which is the potential's less what the bare slabs gain in DFT. Band edges are those of the unstrained bulk crystals in HSE06, plus any spin–orbit shift from r²SCAN in VASP, lined up by the atoms' potentials in each slab's middle, and followed to the interface along any field there.", "check_against_measurements": {"summary": "The valence offsets were compared with published measurements on 103 pairs, whatever face was measured, and the conduction offsets on 40, many of them derived from measured gaps. They were 0.91 and 0.93 eV off (root mean square). Half of the valence offsets were within 0.38 eV, but 19 missed by over 1 eV, and the worst by 3.9 eV. Sorted afterwards, those with a face that is said to be made neutral by a partly filled plane, or with a warning of a field, did no better than predicting no change, and those with a gap of over 6 eV were about 1.2 eV off. The work and the dipole are unchecked. About a fifth of the library was added after this comparison: most of its magnets, ordered alloys and semimetals, every crystal of over 24 atoms, and those with Pr, Nd or a noble gas.", "properties": {"valence offset": {"bar": "missed, with a mean error in a change of 0.92 eV, against a bar of 0.35 and 1.76 for predicting no change", "least_change_taken_as_resolved": "0.95 eV"}, "conduction offset": {"bar": "missed, with a mean error in a change of 0.70 eV, against a bar of 0.35 and 1.42 for predicting no change", "least_change_taken_as_resolved": "0.95 eV"}}}, "known_limit": "Our DFT code often warns that a k-mesh, which is shifted off Γ, lacks the crystal's symmetry. For 107 bulk crystals with that warning, the HSE06 gaps were within 0.1 eV of VASP's. Its effect on the slabs is untested.", "warnings": ["Nothing tests how far the two crystals would react in time, or whether this interface could be grown. Other faces, endings or oxygen contents can give very different values."], "substrate": {"formula": "CdS", "space_group": "F-43m", "lattice_lengths_A": [5.862, 5.862, 5.862], "face": "(110)", "cells_in_the_ending": 1, "outer_planes_before_relaxing": "CdS, CdS at 2.1 Å", "on_the_relaxed_bare_face": "each element's outermost atom lies at a depth of 0.0 Å for S and 0.7 Å for Cd", "hse06_gap_eV": 2.11, "r2scan_rvv10_gap_without_spin_orbit_coupling_eV": 1.5, "spin_orbit_coupling_included": true, "bare_ionisation_energy_eV": 6.69, "bare_electron_affinity_eV": 4.58}, "film": {"formula": "CuAlTe2", "space_group": "I-42d", "lattice_lengths_A": [6.017, 6.017, 11.96], "face": "(110)", "cells_in_the_ending": 1, "outer_planes_before_relaxing": "CuAlTe₂, CuAlTe₂ at 2.2 Å", "on_the_relaxed_bare_face": "each element's outermost atom lies at a depth of 0.0 Å for Te, 1.1 Å for Cu and 1.2 Å for Al", "note": "The lattice lengths are the unstrained crystal's, and the bare levels the strained film's.", "hse06_gap_eV": 2.11, "r2scan_rvv10_gap_without_spin_orbit_coupling_eV": 1.69, "spin_orbit_coupling_included": true, "bare_ionisation_energy_eV": 5.27, "bare_electron_affinity_eV": 3.16}, "fit": "1 cell of CuAlTe₂(110) on 2 of CdS(110), with [1-1-1] along [1-1-2], in 48.6 Å² and 80 atoms; the film is strained by −2.0% and −2.6% in the plane and +1.9% along its normal", "values": {"valence_offset_eV": 1.48, "conduction_offset_eV": 1.48, "work_of_separation_J_per_m2": 1.14, "shortest_distance_across_A": 2.25, "interface_dipole_eV": 0.06, "alignment": "staggered (type II), with the lower conduction edge in CdS and the higher valence edge in CuAlTe₂"}, "standard_errors": {}, "definitions": {"valence_offset_eV": "The film's valence edge less the substrate's.", "conduction_offset_eV": "The film's conduction edge less the substrate's.", "work_of_separation_J_per_m2": "The energy to part the interface into two relaxed slabs, with the film still strained.", "shortest_distance_across_A": "The shortest distance between an atom of the substrate and one of the film.", "interface_dipole_eV": "How far joining raises the film's levels against the substrate's, from where a common vacuum level puts them."}, "search": ["the learned potential PET-MAD, with D3's dispersion, relaxed 32 placings, and has a work of separation of 1.17 J/m² for this one", "CdS ends, before relaxing and in one cell of its face, in CdS, CdS at 2.1 Å", "CuAlTe₂ ends, before relaxing and in one cell of its face, in CuAlTe₂, CuAlTe₂ at 2.2 Å"], "other_endings": [], "bonding": "shortest distance across 2.25 Å (Cu–S, the film's atom first); contacts within 1.17 times their covalent radii and 0.7 Å of both atoms' shortest: Cu–S 2.1 per nm² at 2.25 Å, Al–S 2.1 per nm² at 2.28 Å, Te–Cd 4.1 per nm² at 2.75–2.82 Å", "structure": {"cell_A": [[4.145, 5.862, 0.0], [-4.145, 5.862, 0.0], [0.0, 0.0, 53.76]], "symbols": "Cd S Cd S Cd S Cd S Cd S Cd S Cd S Cd S Cd S Cd S Cd S Cd S Cd S Cd S Cd S Cd S Cd S Cd S Cd S Cd S Cd S Cd S Te Cu Al Te Te Cu Al Te Te Cu Al Te Te Cu Al Te Te Cu Al Te Te Cu Al Te Te Cu Al Te Te Cu Al Te Te Cu Al Te", "substrate_atoms": 44, "positions_from_the_learned_potential_A": [[0.01, 0.44, 7.2], [-2.06, 7.45, 6.55], [2.08, 2.96, 8.65], [0.01, 4.42, 8.82], [0.0, 0.05, 10.88], [-2.07, 7.37, 10.79], [2.07, 2.93, 12.89], [-0.0, 4.4, 12.89], [0.0, 0.0, 14.97], [-2.07, 7.33, 14.97], [2.07, 2.93, 17.04], [-0.0, 4.4, 17.04], [0.0, 0.0, 19.11], [-2.07, 7.33, 19.11], [2.07, 2.93, 21.18], [-0.0, 4.4, 21.18], [-0.0, 0.02, 23.21], [-2.07, 7.33, 23.26], [-2.07, 8.79, 25.31], [0.02, 4.41, 25.28], [-4.09, 5.93, 27.31], [-2.05, 7.35, 27.38], [0.01, 6.3, 7.2], [2.08, 7.45, 6.55], [-2.07, 2.96, 8.65], [0.01, 10.28, 8.82], [0.0, 5.91, 10.88], [2.08, 7.37, 10.79], [-2.07, 2.93, 12.89], [-0.0, 10.26, 12.89], [0.0, 5.86, 14.97], [2.07, 7.33, 14.97], [-2.07, 2.93, 17.04], [-0.0, 10.26, 17.04], [0.0, 5.86, 19.11], [2.07, 7.33, 19.11], [-2.07, 2.93, 21.18], [-0.0, 10.26, 21.18], [-0.0, 5.89, 23.2], [2.07, 7.35, 23.29], [-2.07, 3.01, 25.3], [-0.02, 10.28, 25.3], [-0.07, 5.83, 27.35], [2.05, 7.36, 27.44], [-0.08, 4.35, 46.83], [2.07, 3.2, 46.08], [-2.31, 3.31, 46.02], [-0.14, 10.14, 47.21], [-2.16, 7.07, 44.57], [0.1, 11.12, 44.86], [0.04, 5.67, 44.61], [2.22, 7.06, 44.56], [0.01, 10.02, 42.49], [2.07, 8.51, 42.45], [-2.12, 8.53, 42.42], [-0.06, 4.21, 42.41], [2.02, 7.1, 40.31], [-0.02, 5.58, 40.28], [-0.01, 11.46, 40.27], [-2.05, 7.12, 40.24], [0.02, 4.18, 38.14], [-2.09, 8.52, 38.1], [2.06, 8.53, 38.11], [-0.05, 10.03, 38.07], [-2.13, 7.1, 35.97], [-0.02, 11.45, 35.94], [-0.01, 5.6, 35.93], [2.1, 7.12, 35.9], [0.03, 10.03, 33.82], [2.06, 8.49, 33.73], [-2.09, 8.52, 33.77], [-0.06, 4.16, 33.77], [2.02, 7.11, 31.59], [-0.02, 5.58, 31.66], [-0.01, 11.47, 31.64], [-2.04, 7.11, 31.57], [0.06, 4.17, 29.56], [-2.14, 8.42, 29.33], [2.14, 8.55, 29.38], [-0.07, 9.98, 29.49]], "relaxed_positions_A": [[0.01, 0.44, 7.2], [-2.06, 7.45, 6.55], [2.08, 2.96, 8.65], [0.01, 4.42, 8.82], [0.0, 0.05, 10.88], [-2.07, 7.37, 10.79], [2.07, 2.93, 12.89], [0.0, 4.4, 12.89], [0.0, 0.0, 14.97], [-2.07, 7.33, 14.97], [2.07, 2.93, 17.04], [0.0, 4.4, 17.04], [0.0, 0.0, 19.11], [-2.07, 7.33, 19.11], [2.07, 2.93, 21.18], [0.0, 4.4, 21.18], [-0.0, 0.03, 23.23], [-2.07, 7.34, 23.24], [-2.07, 8.8, 25.33], [0.02, 4.41, 25.26], [-4.08, 5.92, 27.34], [-2.06, 7.36, 27.38], [0.01, 6.3, 7.2], [2.08, 7.45, 6.55], [-2.07, 2.96, 8.65], [0.01, 10.28, 8.82], [0.0, 5.91, 10.88], [2.08, 7.37, 10.79], [-2.07, 2.93, 12.89], [0.0, 10.26, 12.89], [0.0, 5.86, 14.97], [2.07, 7.33, 14.97], [-2.07, 2.93, 17.04], [0.0, 10.26, 17.04], [0.0, 5.86, 19.11], [2.07, 7.33, 19.11], [-2.07, 2.93, 21.18], [0.0, 10.26, 21.18], [0.0, 5.89, 23.22], [2.07, 7.35, 23.28], [-2.07, 3.0, 25.33], [-0.02, 10.28, 25.29], [-0.08, 5.83, 27.37], [2.05, 7.35, 27.43], [-0.08, 4.33, 46.84], [2.07, 3.19, 46.09], [-2.31, 3.3, 46.03], [-0.13, 10.13, 47.22], [-2.16, 7.06, 44.58], [0.11, 11.11, 44.86], [0.04, 5.66, 44.62], [2.22, 7.05, 44.56], [0.01, 10.01, 42.5], [2.08, 8.5, 42.46], [-2.12, 8.52, 42.43], [-0.06, 4.2, 42.42], [2.02, 7.09, 40.31], [-0.02, 5.57, 40.28], [-0.01, 11.45, 40.28], [-2.05, 7.11, 40.24], [0.03, 4.17, 38.15], [-2.09, 8.51, 38.11], [2.07, 8.52, 38.12], [-0.05, 10.02, 38.08], [-2.12, 7.09, 35.98], [-0.02, 11.44, 35.95], [-0.01, 5.59, 35.94], [2.1, 7.11, 35.91], [0.03, 10.02, 33.83], [2.06, 8.49, 33.75], [-2.09, 8.5, 33.77], [-0.06, 4.15, 33.76], [2.01, 7.1, 31.6], [-0.02, 5.56, 31.66], [-0.01, 11.47, 31.66], [-2.03, 7.09, 31.56], [0.06, 4.17, 29.55], [-2.13, 8.42, 29.36], [2.14, 8.53, 29.38], [-0.07, 9.96, 29.49]], "largest_force_eV_per_A": 0.039}, "run_times": ["structure search with the learned potential PET-MAD and D3 (80 atoms): 126 s on 16 vCPUs (AMD EPYC).", "r²SCAN+rVV10 potentials and edges of a bulk crystal in our DFT code, 2 runs (2 to 8 atoms): 8 to 13 s each on 16 vCPUs (AMD EPYC, Intel Xeon).", "HSE06 band edges of a bulk crystal in our DFT code, 2 runs (2 to 8 atoms): 7 to 17 s each on 16 vCPUs (AMD EPYC, Intel Xeon).", "r²SCAN+rVV10 relaxation of a slab in our DFT code, 3 runs (36 to 80 atoms): 37 to 287 s each on 16 vCPUs (AMD EPYC).", "r²SCAN+rVV10 single point of a slab in our DFT code, 3 runs (36 to 80 atoms): 34 to 99 s each on 16 vCPUs (AMD EPYC)."]}